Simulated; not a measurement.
{"film": "amorphous InGaZnO₄ (cooled at 3 K/ps)", "defect": "an oxygen vacancy", "series": "Oxygen vacancies in amorphous InGaZnO₄ (cooled at 3 K/ps), from site to site", "method": "Plane-wave PAW DFT in our DFT code, at the one k-point (¼, ¼, ¼) and at the film's own fixed lattice. r²SCAN found the structures, with the middle of a smooth cutoff at 330 eV in the searches and then at 540 eV. HSE06, DD-PBE0 and HISS are single points at those structures, at 510 eV. DD-PBE0 has 1/ε∞ = 0.275 of exact exchange, by the film's calculated ε∞, and HISS is a double range-separated hybrid. An even number of electrons was relaxed without spin, and then tested for a lower magnetic state in r²SCAN, but in the hybrids only at saddles with a narrow gap. \"HSE06, relaxed\" is no single point, but has each structure converged again in HSE06. At each charge DFT relaxed starting structures about the site, and for a full shell that stayed there a learned potential proposed more. The lowest form at the site was taken, which needn't be the lowest in the cell. Where hops were searched, it then settled, step by step, into any lower minimum that it reaches with its electrons kept, either over less than 0.2 eV or, if that minimum is no hop away, by a way no higher than its lowest hop. Values are for the settled form unless they say otherwise. A vacancy lies at that O site of the perfect film which is left over when all O are matched to those by the least movement, so it can move while trapped electrons stay on some of the same metals. An ionised one often settles at another site, and its main level then includes that move. Annealing, which wasn't done, would let an ionised one find lower sites and the glass close up further about it, and so raise its levels. A hop moves an O or H by over 1.5 Å to another site, or changes what an H is bonded to. It keeps any trapped electrons at every minimum and saddle on its way, and in r²SCAN has a barrier back of at least 0.15 eV. Its barrier is r²SCAN's highest saddle over the start, with no zero-point energy or correction for images. Where it has several, those within 0.1 eV of that one were tested too, and some lower ones, as where its prefactor is large. Its rate adds the waiting time over any of them that lengthens the wait by a quarter or more in some method. An untested one may still be the slowest. A rate is along that one way, and counts no time in any minimum but the start. A hop's end may fall further. A single hop may be undone, so these aren't the activation energies of diffusion. Climbing-image nudged elastic bands (NEBs) ran towards the likeliest neighbouring minima. A saddle was sought at each hump, and any that converged was relaxed down both sides, until saddles, or NEBs with no hump, joined the two ends, or a few rounds had run. The lowest hops found are given, with each sort of end in turn. Rates are from harmonic transition-state theory with quantum modes and no thermal expansion, times Skodje and Truhlar's tunnelling factor for a parabolic barrier. A prefactor is one saddle's rate divided by exp(−barrier/kT), so it includes the zero-point energy, which the barrier leaves out. Every method's rate has r²SCAN's prefactor, in which any other mode within 15 cm⁻¹ of zero counts as 15. The modes are the whole cell's, at the lower cutoff. Structures and charges are r²SCAN's. In, Ga and Zn count as bonded to O within 2.65, 2.35 and 2.5 Å, and to H within 2.45, 2.2 and 2.25. A bond to O is broken or made if it passes that by 0.15 Å on both sides. Coordinates are in Å from the O, the vacant site, the H or the middle of two H.", "film's_making": "The film is modelled by 8 cubic, periodic and stoichiometric cells of 168 atoms, with no surface and no hydrogen of their own. A learned potential cooled each from a melt, at 3 K/ps from 1,900 to 700 K, at no pressure. r²SCAN relaxed the cells to zero pressure, though a cube keeps a shear stress of about 1 GPa, and aged them: it put a vacancy (neutral, and +2) or a proton at each O, or a hydride beside each metal atom, relaxed, undid that and relaxed again, and kept any form that was over 0.04 eV lower with no O–O or metal–metal bond. A wider search can still find lower ones. A sputtered or ALD film isn't made so, and its structure may differ.", "known_errors": "At 34 sites r²SCAN's search was repeated with twice the effort and another seed. Of their 50 lowest barriers, 37 stayed within 0.05 eV. The rest moved by a median of 24%, and three several-fold, mostly as the defect began in another form. At the full cutoff and with opposite finite differences, 12 hops' r²SCAN prefactors moved by 0.08 of a decade (root mean square; 20%), but the harmonic approximation itself wasn't tested. Converged again in cells eight times as large, in r²SCAN at the lower cutoff, 61 barriers moved by 0.10 eV (root mean square; 12% of their mean), and most where the defect rearranges the film widely. Nine more had saddles whose filled level lay over r²SCAN's conduction edge or within 0.3 eV of it, and at least four of those ionised. Even with their electrons kept at the defect, the nine fell by 25% on average (17% in HSE06 at those structures), and two by over 75%. At the same structures, 31 r²SCAN barriers differed in VASP by 0.05 eV (root mean square; 6%). Against the RPA at the same structures, 36 barriers of defects with H were on average 12% lower in r²SCAN, and 7 to 8% in HSE06 and DD-PBE0, while HISS's scattered by 12%. For 24 of bare vacancies, the root mean square difference was 5% in HSE06 and DD-PBE0, 10% in r²SCAN and 14% in HISS. ", "lab_check": "We found no measured barrier or rate that is known to be this defect's, so these values are unchecked. Models of films' anneals and transistors' drift that were built on like calculations have missed their tests against measurements.", "cell": {"atoms": "In24 Ga24 Zn24 O96", "side_Å": 12.85, "film's_density_g/cm³": 5.88}, "site": "cell 3, site 115 (InGa2), an O that was chosen at random, apart from its cell's others", "charges": [{"charge": "+2", "start": {"vacant_O_site_in_the_perfect_film,_which_isn't_the_chosen_one": {"its_metals_(and_how_many_O_each_has)": "Zn at 1.88 Å (4 O), Ga at 1.93 Å (5 O), Zn at 1.93 Å (4 O)", "Bader_charge_e": -1.29, "electron's_potential_energy_over_the_mean_at_O_eV": 0.35}}, "search": "23 relaxations at neighbouring places, 66 NEBs and 75 saddles", "hops": [{"hop": "the vacancy moves", "saddles_on_the_way": 5, "film's_change": {"furthest_move": "O by 3.20 Å", "move_over_0.5_Å": "10 O, 2 Zn and 1 In", "bonds_broken": "5 In–O, 3 Ga–O and 5 Zn–O", "bonds_made": "3 In–O, 4 Ga–O and 7 Zn–O"}, "saddle": {"its_unstable_mode_moves_most": "O", "moving_O's_metals": "Ga at 1.77 Å (5 O), In at 1.98 Å (5 O)", "atoms_within_3.5_Å_of_the_moving_O_xyz": "O 0.00 0.00 0.00; Ga -0.97 -0.81 -1.23; In 1.31 0.94 1.15; O -0.61 0.11 -2.92; O 0.04 -2.38 -1.88; O -2.06 -0.60 2.24; O -2.16 -2.25 -0.25; O -2.81 -0.02 -1.44; O 0.89 -0.28 3.13; O 2.32 2.30 -0.14; O 2.93 -0.28 1.46; Ga 1.90 -2.26 -1.74; Ga -0.68 -1.17 3.20", "imaginary_wavenumber_cm⁻¹": 78}, "end": {"metals_about_the_emptied_site": "In3Ga"}, "end_over_the_start_eV": {"r²SCAN": 0.57, "HSE06": 0.54, "DD-PBE0": 0.57, "HISS": 0.71, "HSE06, relaxed": 0.53}, "barrier_eV": {"r²SCAN": 0.83, "HSE06": 0.79, "DD-PBE0": 0.81, "HISS": 0.86, "HSE06, relaxed": 0.8}, "barrier's_range_across_methods": {"eV": 0.07, "percent_of_their_mean": 9}, "zero-point_change_eV": -0.05, "other_saddles_that_slow_it": [{"over_r²SCAN's_highest_eV": {"r²SCAN": -0.05, "HSE06": -0.04, "DD-PBE0": -0.02, "HISS": 0.04}, "imaginary_wavenumber_cm⁻¹": 79, "zero-point_change_eV": -0.05, "prefactor_THz": {"100 °C": 180.0, "250 °C": 160.0, "400 °C": 150.0}}, {"over_r²SCAN's_highest_eV": {"r²SCAN": -0.1, "HSE06": -0.09, "DD-PBE0": -0.09, "HISS": -0.11}, "imaginary_wavenumber_cm⁻¹": 103, "zero-point_change_eV": -0.01, "prefactor_THz": {"100 °C": 24.0, "250 °C": 27.0, "400 °C": 28.0}}, {"over_r²SCAN's_highest_eV": {"r²SCAN": -0.28, "HSE06": -0.24, "DD-PBE0": -0.24, "HISS": -0.22}, "imaginary_wavenumber_cm⁻¹": 89, "zero-point_change_eV": -0.01, "prefactor_THz": {"100 °C": 7.0, "250 °C": 6.8, "400 °C": 6.8}}], "rates": {"100 °C": {"prefactor_THz": 210.0, "log10_of_the_rate_per_second": {"r²SCAN": 2.8, "HSE06": 3.3, "DD-PBE0": 3.1, "HISS": 1.9, "HSE06, relaxed": 3.3}, "range_in_decades": 1.4}, "250 °C": {"prefactor_THz": 200.0, "log10_of_the_rate_per_second": {"r²SCAN": 5.9, "HSE06": 6.2, "DD-PBE0": 6.1, "HISS": 5.3, "HSE06, relaxed": 6.2}, "range_in_decades": 1.0}, "400 °C": {"prefactor_THz": 190.0, "log10_of_the_rate_per_second": {"r²SCAN": 7.6, "HSE06": 7.8, "DD-PBE0": 7.7, "HISS": 7.1, "HSE06, relaxed": 7.8}, "range_in_decades": 0.7}}, "notes": ["Its rates count the other saddles given too, while the barrier and the prefactor beside them are those of r²SCAN's highest alone. A height over it is from single points at both saddles, as the search left them, with spin tested only at a narrow gap. Relaxed HSE06 takes HSE06's."]}, {"hop": "the vacancy moves", "saddles_on_the_way": 5, "film's_change": {"furthest_move": "O by 3.16 Å", "move_over_0.5_Å": "12 O, 3 Zn, 2 In and 1 Ga", "bonds_broken": "5 In–O, 3 Ga–O and 7 Zn–O", "bonds_made": "5 In–O, 3 Ga–O and 8 Zn–O"}, "saddle": {"its_unstable_mode_moves_most": "O", "moving_O's_metals": "Ga at 1.77 Å (4 O), Ga at 1.81 Å (4 O)", "atoms_within_3.5_Å_of_the_moving_O_xyz": "O 0.00 0.00 0.00; Ga 1.29 0.64 -1.03; Ga -0.34 -1.63 0.70; O 0.34 0.80 -2.64; O 0.31 -1.46 2.36; O -2.22 -1.66 0.70; Zn -2.80 0.32 0.68; O 1.68 2.40 -0.71; O 0.19 -3.12 -0.24; In -1.76 0.56 -2.62; O -3.07 -0.09 -1.16; O 3.01 0.03 -1.44; In 1.61 0.04 2.94; O 0.31 1.73 2.89", "imaginary_wavenumber_cm⁻¹": 51}, "end": {"metals_about_the_emptied_site": "InGa2"}, "end_over_the_start_eV": {"r²SCAN": 0.66, "HSE06": 0.67, "DD-PBE0": 0.69, "HISS": 0.77, "HSE06, relaxed": 0.67}, "barrier_eV": {"r²SCAN": 0.97, "HSE06": 1.0, "DD-PBE0": 1.03, "HISS": 1.15}, "barrier's_range_across_methods": {"eV": 0.18, "percent_of_their_mean": 17}, "zero-point_change_eV": -0.06, "other_saddles_that_slow_it": [{"over_r²SCAN's_highest_eV": {"r²SCAN": -0.24, "HSE06": -0.3, "DD-PBE0": -0.31, "HISS": -0.4}, "imaginary_wavenumber_cm⁻¹": 103, "zero-point_change_eV": -0.01, "prefactor_THz": {"100 °C": 24.0, "250 °C": 27.0, "400 °C": 28.0}}], "rates": {"100 °C": {"prefactor_THz": 560.0, "log10_of_the_rate_per_second": {"r²SCAN": 1.6, "HSE06": 1.2, "DD-PBE0": 0.9, "HISS": -0.8}, "range_in_decades": 2.4}, "250 °C": {"prefactor_THz": 510.0, "log10_of_the_rate_per_second": {"r²SCAN": 5.3, "HSE06": 5.1, "DD-PBE0": 4.8, "HISS": 3.6}, "range_in_decades": 1.7}, "400 °C": {"prefactor_THz": 490.0, "log10_of_the_rate_per_second": {"r²SCAN": 7.3, "HSE06": 7.2, "DD-PBE0": 7.0, "HISS": 6.1}, "range_in_decades": 1.2}}, "notes": ["At the saddle, a run in relaxed HSE06 failed.", "Its rates count the other saddle given too, while the barrier and the prefactor beside them are those of r²SCAN's highest alone. A height over it is from single points at both saddles, as the search left them, with spin tested only at a narrow gap."]}, {"hop": "the vacancy moves", "saddles_on_the_way": 4, "at_the_highest": "a rearrangement on the way", "film's_change": {"furthest_move": "O by 1.56 Å", "move_over_0.5_Å": "9 O, 2 Zn, 2 Ga and 2 In", "bonds_broken": "2 In–O, 5 Ga–O and 4 Zn–O", "bonds_made": "2 In–O, 3 Ga–O and 3 Zn–O"}, "saddle": {"its_unstable_mode_moves_most": "O", "moving_O's_metals": "Ga at 1.89 Å (5 O), In at 2.20 Å (6 O)", "atoms_within_3.5_Å_of_the_moving_O_xyz": "O 0.00 0.00 0.00; Ga -0.43 0.07 1.84; In -1.87 0.82 -0.82; Ga 0.77 2.26 0.27; In 2.26 -0.18 -1.56; O 0.17 1.91 2.07; O -0.58 2.55 -1.09; O -2.29 0.82 1.45; O 2.32 1.65 -0.52; O 1.24 -0.39 2.68; In 0.29 -2.98 -0.80; Ga 2.34 -1.36 1.54; O -2.92 -0.96 -0.64; O 1.32 -2.79 1.02; O 1.05 -0.07 -3.18; O -1.59 -1.41 2.60; O 3.32 -1.06 -0.03", "imaginary_wavenumber_cm⁻¹": 82}, "end": {"metals_about_the_emptied_site": "InGa2Zn"}, "end_over_the_start_eV": {"r²SCAN": 0.7, "HSE06": 0.81, "DD-PBE0": 0.86, "HISS": 1.06}, "barrier_eV": {"r²SCAN": 1.05, "HSE06": 1.14, "DD-PBE0": 1.19, "HISS": 1.4, "HSE06, relaxed": 1.11}, "barrier's_range_across_methods": {"eV": 0.36, "percent_of_their_mean": 30}, "zero-point_change_eV": -0.05, "rates": {"100 °C": {"prefactor_THz": 310.0, "log10_of_the_rate_per_second": {"r²SCAN": 0.4, "HSE06": -0.9, "DD-PBE0": -1.6, "HISS": -4.4, "HSE06, relaxed": -0.5}, "range_in_decades": 4.8}, "250 °C": {"prefactor_THz": 260.0, "log10_of_the_rate_per_second": {"r²SCAN": 4.3, "HSE06": 3.4, "DD-PBE0": 3.0, "HISS": 0.9, "HSE06, relaxed": 3.7}, "range_in_decades": 3.4}, "400 °C": {"prefactor_THz": 240.0, "log10_of_the_rate_per_second": {"r²SCAN": 6.6, "HSE06": 5.8, "DD-PBE0": 5.5, "HISS": 3.9, "HSE06, relaxed": 6.1}, "range_in_decades": 2.7}}, "notes": ["At the end, relaxing in HSE06 led to another structure, with a move of 0.6 Å, so that has no value."]}, {"hop": "the vacancy moves", "saddles_on_the_way": 3, "film's_change": {"furthest_move": "O by 2.30 Å", "move_over_0.5_Å": "11 O, 2 Zn and 2 In", "bonds_broken": "3 In–O, 4 Ga–O and 5 Zn–O", "bonds_made": "3 In–O, 2 Ga–O and 9 Zn–O"}, "saddle": {"its_unstable_mode_moves_most": "O", "moving_O's_metals": "Ga at 2.01 Å (5 O), Zn at 2.15 Å (5 O), In at 2.20 Å (6 O)", "atoms_within_3.5_Å_of_the_moving_O_xyz": "O 0.00 0.00 0.00; Ga 1.02 1.06 1.38; Zn -0.85 -1.68 -1.04; In -1.74 0.06 1.35; O -0.70 2.00 1.50; O 0.13 -0.26 2.66; O 1.53 2.25 -0.07; In 1.90 -1.68 -0.99; Zn 0.64 -1.98 1.81; In -0.38 2.62 -0.80; O 0.47 -2.85 0.04; O 0.59 -1.24 -2.55; O -2.42 -1.76 0.29; O 2.81 -1.30 0.87", "imaginary_wavenumber_cm⁻¹": 79}, "end": {"metals_about_the_emptied_site": "In2Zn"}, "end_over_the_start_eV": {"r²SCAN": 0.97, "HSE06": 0.92, "DD-PBE0": 0.9, "HISS": 0.86, "HSE06, relaxed": 0.92}, "barrier_eV": {"r²SCAN": 1.13, "HSE06": 1.12, "DD-PBE0": 1.13, "HISS": 1.19, "HSE06, relaxed": 1.13}, "barrier's_range_across_methods": {"eV": 0.07, "percent_of_their_mean": 6}, "zero-point_change_eV": -0.02, "other_saddles_that_slow_it": [{"over_r²SCAN's_highest_eV": {"r²SCAN": -0.08, "HSE06": -0.13, "DD-PBE0": -0.15, "HISS": -0.26}, "imaginary_wavenumber_cm⁻¹": 30, "zero-point_change_eV": 0.02, "prefactor_THz": {"100 °C": 2.3, "250 °C": 2.9, "400 °C": 3.1}}], "rates": {"100 °C": {"prefactor_THz": 19.0, "log10_of_the_rate_per_second": {"r²SCAN": -2.2, "HSE06": -1.9, "DD-PBE0": -2.0, "HISS": -2.7, "HSE06, relaxed": -2.0}, "range_in_decades": 0.8}, "250 °C": {"prefactor_THz": 19.0, "log10_of_the_rate_per_second": {"r²SCAN": 2.1, "HSE06": 2.3, "DD-PBE0": 2.3, "HISS": 1.8, "HSE06, relaxed": 2.3}, "range_in_decades": 0.5}, "400 °C": {"prefactor_THz": 19.0, "log10_of_the_rate_per_second": {"r²SCAN": 4.4, "HSE06": 4.7, "DD-PBE0": 4.7, "HISS": 4.4, "HSE06, relaxed": 4.6}, "range_in_decades": 0.3}}, "notes": ["Its rates count the other saddle given too, while the barrier and the prefactor beside them are those of r²SCAN's highest alone. A height over it is from single points at both saddles, as the search left them, with spin tested only at a narrow gap. Relaxed HSE06 takes HSE06's."]}]}, {"charge": "0", "start": {"vacant_O_site_in_the_perfect_film": {"its_metals_(and_how_many_O_each_has)": "Ga at 1.86 Å (4 O), Ga at 1.97 Å (5 O), In at 2.12 Å (5 O)", "Bader_charge_e": -1.3, "electron's_potential_energy_over_the_mean_at_O_eV": -0.12}, "trapped_electrons": {"of_the_highest_filled_level": "In with 4 O has 20% (and gains 0.60 e), Ga with 3 O has 18% (and gains 0.55 e)", "closest_of_those_metals": "In–Ga at 2.82 Å, against 3.27 in the perfect film"}}, "search": "14 relaxations at neighbouring places, 15 NEBs and 15 saddles", "ionising": "It can give electrons to the conduction band. In r²SCAN the lowest such way found has its top 0.50 eV over the start. That is only an upper bound, and has no rate, since the band lies well over its true edge at this k-point. That way is lower than any hop that was found at this charge, so in r²SCAN it would probably ionise first.", "hops": [{"hop": "the vacancy moves", "saddles_on_the_way": 1, "film's_change": {"furthest_move": "O by 2.96 Å", "move_over_0.5_Å": "2 O", "bonds_broken": "1 In–O, 1 Ga–O and 2 Zn–O", "bonds_made": "1 In–O, 1 Ga–O and 1 Zn–O"}, "saddle": {"its_unstable_mode_moves_most": "O", "moving_O's_metals": "Ga at 1.79 Å (3 O), In at 2.21 Å (5 O), In at 2.44 Å (5 O)", "atoms_within_3.5_Å_of_the_moving_O_xyz": "O 0.00 0.00 0.00; Ga -0.14 1.78 0.01; In 1.76 -0.81 -1.08; In -2.43 0.14 -0.10; O -0.12 -2.29 1.62; O 2.68 -0.63 0.77; O -0.58 2.23 -1.71; O 0.64 -0.48 -2.78; Ga -0.98 -0.97 2.66; Ga -0.78 0.69 -2.91; Ga 1.78 -1.74 2.04; O 0.68 -0.48 3.25; O -2.52 0.07 2.30; O -2.51 0.12 -2.35; O 0.29 3.37 0.78", "imaginary_wavenumber_cm⁻¹": 145}, "end": {"trapped_electrons": {"of_the_highest_filled_level": "Ga with 3 O has 26% (and gains 0.77 e), In with 4 O has 11% (and gains 0.37 e)", "closest_of_those_metals": "Ga–In at 2.73 Å, against 3.14 in the perfect film"}, "metals_about_the_emptied_site": "InGaZn2"}, "end_over_the_start_eV": {"r²SCAN": -0.22, "HSE06": -0.15, "DD-PBE0": -0.14, "HISS": -0.13}, "barrier_eV": {"r²SCAN": 1.61, "HSE06": 1.86, "DD-PBE0": 1.98, "HISS": 2.26, "HSE06, relaxed": 1.88}, "barrier's_range_across_methods": {"eV": 0.65, "percent_of_their_mean": 34}, "zero-point_change_eV": -0.04, "rates": {"100 °C": {"prefactor_THz": 76.0, "log10_of_the_rate_per_second": {"DD-PBE0": -12.8}}, "250 °C": {"prefactor_THz": 68.0, "log10_of_the_rate_per_second": {"DD-PBE0": -5.2}}, "400 °C": {"prefactor_THz": 64.0, "log10_of_the_rate_per_second": {"DD-PBE0": -1.0}}}, "notes": ["At the saddle, in r²SCAN, HSE06, HISS and relaxed HSE06, the highest filled level lies over the conduction edge or within 0.3 eV of it, so in a larger cell the band may take its electrons.", "At the end, relaxing in HSE06 led to another structure, with a move of 0.5 Å, so that has no value."]}]}], "note_on_the_runs": "A run of rough relaxations has up to four, with the time of all and the steps of the longest.", "run_times": ["rough r²SCAN relaxations of a search, in our DFT code, 12 runs (167 atoms): 103 to 517 s each on 8 vCPUs (AMD EPYC).", "rough r²SCAN bands, with their saddles and descents, in our DFT code, 81 runs (167 atoms): 132 to 1,993 s each on 8 vCPUs (AMD EPYC, Intel Xeon).", "r²SCAN saddle search and single point, in our DFT code, 6 runs (167 atoms): 275 to 528 s each on 8 vCPUs (AMD EPYC, Intel Xeon).", "single points in HSE06, DD-PBE0, HISS, with the search for lower states, in our DFT code, 8 runs (167 atoms): 38 to 54 s each on one H100.", "HSE06 saddle search and single point, in our DFT code, 3 runs (167 atoms): 28 to 47 s each on one H100.", "r²SCAN relaxation and single point, in our DFT code, 5 runs (167 atoms): 220 to 510 s each on 8 vCPUs (AMD EPYC, Intel Xeon).", "HSE06 relaxation and single point, in our DFT code, 4 runs (167 atoms): 22 to 28 s each on one H100.", "the whole cell's rough r²SCAN force constants, by finite differences, in our DFT code, 10 runs (167 atoms): 180 to 218 s each on one H100.", "single points in HSE06, DD-PBE0, HISS, with the search for lower states, in our DFT code, 2 runs (167 atoms): 38 to 103 s each on one H200.", "HSE06 saddle search and single point, in our DFT code (167 atoms): 30 s on one H200.", "HSE06 relaxation and single point, in our DFT code (167 atoms): 30 s on one H200.", "the whole cell's rough r²SCAN force constants, by finite differences, in our DFT code, 2 runs (167 atoms): 186 to 187 s each on one H200.", "single points in r²SCAN, HSE06, DD-PBE0, HISS, with the search for lower states, in our DFT code, 9 runs (167 atoms): 42 to 56 s each on one H100."]}